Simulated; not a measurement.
{"property": "nucleation of a metal on a surface: a small cluster, flat against heaped", "metal": "W", "atoms": 2, "substrate": "monolayer h-BN", "series": ["W clusters on monolayer h-BN, by the number of atoms", "Clusters of 2 atoms on monolayer h-BN, by the metal", "Clusters of 2 W atoms, by the substrate"], "slab": "It's one free-standing layer. Its cell has 50 atoms.", "method": "Plane-wave PAW DFT in our DFT code, with a dipole correction, a 2×2 k-mesh and 0.03 eV of Gaussian smearing, from which the energies are extrapolated to none. r²SCAN+rVV10 (cutoff 510 eV) chose the structures. PBEsol (510 eV) and rev-vdW-DF2 (510 eV) relaxed those again wherever they give a value, with no wider search. Each of these has its own lattice constant. HSE06+D3(BJ) (510 eV) gives single points on r²SCAN+rVV10's structures. In our DFT code each final energy had a search for lower electronic states with collinear spins, which doesn't try every magnetic order. There is no spin–orbit, zero-point or thermal term, and no vibrations were calculated. The free atom is in each method's lowest state, which needn't be the real atom's.", "search": "The learned potentials PET-MAD-S v1.6.0 and PET-OMat-S v1.0.0 (with D3) and a third one relaxed 350 random, grown and altered starts, and any that split or came within 4.3 Å of its periodic image was dropped. r²SCAN+rVV10 at 450 eV on a 1×1 k-mesh shifted off Γ began to relax 12 of their low structures, and went on with 8, of which 5 had the full settings. A potential also chose some of the relaxations' steps, but every structure here ends on DFT's own forces (at most 0.06 eV/Å, or 0.08 in the other relaxed methods).", "definitions": "A cluster is heaped if an atom sits on top of others, or stands over 1.2 Å above one and clearly further from the slab, so an upright one counts. Any other is called flat, and can be tilted, puckered or even three-dimensional. Either may be a saddle. One under which a bond of the slab has parted counts apart, as reacted. Reactions, alloying and defects weren't searched for. But for their difference, the energies are of the lower of flat and heaped, and a positive binding is a gain.", "known_errors": "This method missed our own marks against measurements. In r²SCAN+rVV10, dimers' binding on metals had a median error of 47% (0.09 eV; always guessing the measured median gives 34%), too strong in 6 of 14, with the right sign in 10 of 11 changes over 0.1 eV. Lone atoms' binding, nearly all on metals, had a median error of 26% (0.53 eV; always guessing the measured median gives 15%), too strong in 21 of 26, with the right sign in 48 of 62 changes over 0.1 eV. Whether the flat cluster of six is the lower gave the observed wetting in 50 of 59 pairs, and wrongly said 'wets' in 9 and 'does not wet' in 0, while guessing that metals alone are wetted gets 50. No nitride, silica or passivated face was among these. A search of twice the effort from another seed, on 25 random pairs of this sort, ended over 0.1 eV lower for 8 of 129 structures and as much higher for 1 (by at most 1.2 eV, or 11% of that one's binding against free atoms). It found 6 forms that the first hadn't, and missed 3. With a denser mesh (and a metal one layer thicker) or a wider sheet, the binding per atom of 12 clusters of four against free atoms moved by at most 0.09 eV (2%). Heaped less flat moved by at most 0.11 eV (10% of its mean size), but for one case whose new search missed the lowest heap, by 2.0 eV.", "note": "Its flat form's atoms differ in height by 1.0 Å, so that form isn't a level layer.", "energies_eV": {"binding per atom, against lone adatoms": {"r²SCAN+rVV10": 1.92, "PBEsol": 2.76, "rev-vdW-DF2": 2.62, "HSE06+D3(BJ)": 1.74}, "binding of the last atom, against a lone adatom": {"r²SCAN+rVV10": 3.85, "PBEsol": 5.51, "rev-vdW-DF2": 5.25, "HSE06+D3(BJ)": 3.47}, "energy per atom over the bulk metal": {"r²SCAN+rVV10": 6.09, "PBEsol": 6.07, "rev-vdW-DF2": 5.76}, "binding per atom, against free atoms": {"r²SCAN+rVV10": 2.26, "PBEsol": 3.08, "rev-vdW-DF2": 2.98, "HSE06+D3(BJ)": 2.18}}, "agreement_on_the_sign": {"binding per atom, against lone adatoms": "all 4 methods agree"}, "forms_not_found": {"heaped": "Of the heaped structures that r²SCAN+rVV10 followed, 3 became flat."}, "structures_in_r²SCAN+rVV10": {"surface_cell_ang": [[12.5, 0.0], [6.25, 10.82]], "flat": {"shape": "a line", "raised_atoms": 0, "distances_between_neighbours_ang": [2.12], "each_atom's_nearest_in_the_slab_ang": ["N 2.41", "B 3.42"], "heights_over_the_clean_slab's_highest_atom_but_H_ang": [2.5, 3.51], "largest_move_of_a_slab_atom_but_H_ang": 0.11, "bader_charge_e": 0.13, "atoms'_Hirshfeld_moments_muB": [2.3, -2.5], "moment_of_the_cell_muB": 0.0, "highest_filled_and_lowest_empty_level_on_the_mesh_from_the_vacuum_eV": [-3.95, -2.61], "binding_within_the_cluster_lifted_off_and_frozen_eV": 3.79, "binding_of_that_frozen_cluster_to_the_slab_eV": 0.74, "distance_to_its_periodic_image_ang": 11.0, "atoms_from_its_middle_ang": ["W 0.81 0.46 -0.50", "W -0.81 -0.46 0.50"], "nearest_slab_atoms_ang": ["N 0.62 0.34 -2.90", "B 0.61 1.80 -2.96", "B 1.88 -0.40 -2.96", "B -0.65 -0.39 -2.91", "N 1.87 2.51 -2.98", "N 3.12 0.34 -2.98"]}}, "states_in_HSE06+D3(BJ)": {"flat": {"moment_of_the_cell_muB": 0.0, "highest_filled_and_lowest_empty_level_on_the_mesh_from_the_vacuum_eV": [-4.29, -2.48]}, "clean slab": {"band_edges_from_the_vacuum_on_a_3x3_mesh_through_Gamma_eV": [-6.57, -0.9]}}, "lone_adatom": {"binding_against_the_free_atom_eV": {"r²SCAN+rVV10": 0.34, "PBEsol": 0.32, "rev-vdW-DF2": 0.35, "HSE06+D3(BJ)": 0.44}, "in_r²SCAN+rVV10": {"each_atom's_nearest_in_the_slab_ang": ["N 2.71, B 3.06, B 3.07, B 3.07"], "heights_over_the_clean_slab's_highest_atom_but_H_ang": [2.71], "largest_move_of_a_slab_atom_but_H_ang": 0.01, "bader_charge_e": 0.08, "atoms'_Hirshfeld_moments_muB": [5.5], "moment_of_the_cell_muB": 6.0, "highest_filled_and_lowest_empty_level_on_the_mesh_from_the_vacuum_eV": [-3.95, -2.05]}}, "free_atom's_unpaired_electrons": {"r²SCAN+rVV10": 6.0, "PBEsol": 6.0, "rev-vdW-DF2": 6.0, "HSE06+D3(BJ)": 6.0, "r²SCAN+rVV10 in VASP": 6.0}, "bulk_metal_cohesive_energy_eV": {"r²SCAN+rVV10": 8.35, "PBEsol": 9.14, "rev-vdW-DF2": 8.73}, "clean_slab_in_r²SCAN+rVV10": {"band_edges_from_the_vacuum_on_a_3x3_mesh_through_Gamma_eV": [-6.04, -0.84]}, "run_times": ["relaxations with a learned potential, and not DFT, 5 runs (51 to 52 atoms): 1 to 7 s each on one shared H100.", "search for a cluster's structures on the learned potential PET-MAD-S v1.6.0, 2 runs (51 to 52 atoms): 92 to 172 s each on 8 vCPUs (AMD EPYC, Intel Xeon).", "search for a cluster's structures on the learned potential PET-OMat-S v1.0.0, 2 runs (51 to 52 atoms): 115 to 281 s each on 8 vCPUs (AMD EPYC).", "r²SCAN+rVV10 points of a first look at a cluster, in our DFT code, 7 runs (51 to 52 atoms): 47 to 91 s each on 8 vCPUs (AMD EPYC).", "r²SCAN+rVV10 points of a first look at a cluster (first steps chosen on PET-MAD-S v1.6.0, corrected to them), in our DFT code, 4 runs (51 to 52 atoms): 53 to 129 s each on 8 vCPUs (AMD EPYC).", "r²SCAN+rVV10 points of a first look at a cluster (first steps chosen on PET-OMat-S v1.0.0, corrected to them), in our DFT code, 8 runs (51 to 52 atoms): 52 to 187 s each on 8 vCPUs (AMD EPYC).", "r²SCAN+rVV10 points that relax a cluster (first steps chosen on PET-MAD-S v1.6.0, corrected to them), in our DFT code (52 atoms): 90 s on 8 vCPUs (AMD EPYC).", "r²SCAN+rVV10 points that relax a cluster, in our DFT code, 4 runs (51 to 52 atoms): 49 to 70 s each on 8 vCPUs (AMD EPYC).", "r²SCAN+rVV10 points that relax a cluster (first steps chosen on PET-OMat-S v1.0.0, corrected to them), in our DFT code, 5 runs (51 to 52 atoms): 71 to 174 s each on 8 vCPUs (AMD EPYC).", "r²SCAN+rVV10 points that relax a cluster, with the search for lower states, in our DFT code, 3 runs (51 to 52 atoms): 58 to 99 s each on 16 vCPUs (AMD EPYC).", "r²SCAN+rVV10 points that relax a cluster, with the search for lower states (first steps chosen on PET-OMat-S v1.0.0, corrected to them), in our DFT code, 4 runs (51 to 52 atoms): 71 to 657 s each on 16 vCPUs (AMD EPYC).", "PBEsol points that relax a cluster, with the search for lower states (first steps chosen on PET-OMat-S v1.0.0, corrected to them), in our DFT code (52 atoms): 480 s on 16 vCPUs (AMD EPYC).", "rev-vdW-DF2 points that relax a cluster, with the search for lower states (first steps chosen on PET-OMat-S v1.0.0, corrected to them), in our DFT code (52 atoms): 270 s on 16 vCPUs (AMD EPYC).", "HSE06+D3(BJ) single point of a cluster on its slab, with the search for lower states, in our DFT code, 2 runs (51 to 52 atoms): 31 to 35 s each on one H200.", "r²SCAN+rVV10 single points of a cluster lifted off its slab, with the search for lower states, in our DFT code (2 atoms): 169 s on 8 vCPUs (AMD EPYC).", "r²SCAN+rVV10 scan of a sheet's lattice constant in our DFT code (2 atoms): 7 s on 8 vCPUs (AMD EPYC).", "r²SCAN+rVV10 relaxation of a clean slab in our DFT code (50 atoms): 45 s on 16 vCPUs (AMD EPYC).", "test of whether clusters break a slab's bonds, on the learned potential PET-MAD-S v1.6.0 (54 atoms): 255 s on 4 vCPUs (AMD EPYC).", "test of whether clusters break a slab's bonds, on the learned potential PET-OMat-S v1.0.0 (54 atoms): 191 s on 4 vCPUs (AMD EPYC).", "PBEsol scan of a sheet's lattice constant in our DFT code (2 atoms): 7 s on 8 vCPUs (AMD EPYC).", "PBEsol relaxation of a clean slab in our DFT code, 2 runs (50 atoms): 6 to 28 s each on 16 vCPUs (AMD EPYC).", "PBEsol points that relax a cluster, with the search for lower states, in our DFT code (51 atoms): 63 s on 16 vCPUs (AMD EPYC).", "rev-vdW-DF2 scan of a sheet's lattice constant in our DFT code (2 atoms): 8 s on 8 vCPUs (AMD EPYC).", "rev-vdW-DF2 relaxation of a clean slab in our DFT code, 2 runs (50 atoms): 8 to 46 s each on 16 vCPUs (AMD EPYC).", "rev-vdW-DF2 points that relax a cluster, with the search for lower states, in our DFT code (51 atoms): 43 s on 16 vCPUs (AMD EPYC).", "r²SCAN+rVV10 single point of a clean slab, with the search for lower states, in our DFT code (50 atoms): 43 s on 16 vCPUs (AMD EPYC).", "r²SCAN+rVV10 states of a free atom in our DFT code (1 atoms): 32 s on 8 vCPUs (AMD EPYC).", "r²SCAN+rVV10 relaxation of a bulk metal in our DFT code (1 atoms): 8 s on 8 vCPUs (AMD EPYC).", "r²SCAN+rVV10 single point of a clean slab, for its band edges, in our DFT code (50 atoms): 10 s on one H200.", "PBEsol single point of a clean slab, with the search for lower states, in our DFT code (50 atoms): 32 s on 16 vCPUs (AMD EPYC).", "PBEsol states of a free atom in our DFT code (1 atoms): 14 s on 8 vCPUs (AMD EPYC).", "PBEsol relaxation of a bulk metal in our DFT code (1 atoms): 8 s on 8 vCPUs (AMD EPYC).", "rev-vdW-DF2 single point of a clean slab, with the search for lower states, in our DFT code (50 atoms): 36 s on 16 vCPUs (AMD EPYC).", "rev-vdW-DF2 states of a free atom in our DFT code (1 atoms): 27 s on 8 vCPUs (AMD EPYC).", "rev-vdW-DF2 relaxation of a bulk metal in our DFT code (1 atoms): 9 s on 8 vCPUs (AMD EPYC).", "HSE06+D3(BJ) single point of a clean slab, with the search for lower states, in our DFT code (50 atoms): 21 s on one H100.", "HSE06+D3(BJ) states of a free atom in our DFT code (1 atoms): 36 s on 8 vCPUs (AMD EPYC).", "HSE06+D3(BJ) single point of a clean slab, for its band edges, in our DFT code (50 atoms): 11 s on one H200."]}